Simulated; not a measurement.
{"material": "F-43m SiGe(110) on P2₁/c NdS₂(100)", "family": "junctions of semiconductors and insulators", "design": {"substrate": "NdS2", "film": "SiGe", "fit": 1}, "method": "One abrupt interface between two stoichiometric slabs in vacuum, at 0 K, with the film strained to the substrate. Indices are on the axes of each space group's standard setting. Each crystal was relaxed beforehand in r²SCAN+rVV10 in VASP. The learned potential PET-MAD ranked its faces and endings, and with D3 chose the arrangement, and but for magnetic metals and some other magnets set the film's thinning and inner displacements and each slab's far face, which DFT holds as they are. r²SCAN+rVV10 in our DFT code (PAW, 480 eV, dipole correction) relaxed up to 6 Å on each side of the interface, and the same atoms of each slab alone, for up to three pairs of endings. The values are those of the pair with the highest work of separation less the cost of its two cuts, which is the potential's less what the bare slabs gain in DFT. Band edges are those of the unstrained bulk crystals in HSE06, plus any spin–orbit shift from r²SCAN in VASP, lined up by the atoms' potentials in each slab's middle, and followed to the interface along any field there.", "check_against_measurements": {"summary": "The valence offsets were compared with published measurements on 103 pairs, whatever face was measured, and the conduction offsets on 40, many of them derived from measured gaps. They were 0.91 and 0.93 eV off (root mean square). Half of the valence offsets were within 0.38 eV, but 19 missed by over 1 eV, and the worst by 3.9 eV. Sorted afterwards, those with a face that is said to be made neutral by a partly filled plane, or with a warning of a field, did no better than predicting no change, and those with a gap of over 6 eV were about 1.2 eV off. The work and the dipole are unchecked. About a fifth of the library was added after this comparison: most of its magnets, ordered alloys and semimetals, every crystal of over 24 atoms, and those with Pr, Nd or a noble gas.", "properties": {"valence offset": {"bar": "missed, with a mean error in a change of 0.92 eV, against a bar of 0.35 and 1.76 for predicting no change", "least_change_taken_as_resolved": "0.95 eV"}, "conduction offset": {"bar": "missed, with a mean error in a change of 0.70 eV, against a bar of 0.35 and 1.42 for predicting no change", "least_change_taken_as_resolved": "0.95 eV"}}}, "known_limit": "Our DFT code often warns that a k-mesh, which is shifted off Γ, lacks the crystal's symmetry. For 107 bulk crystals with that warning, the HSE06 gaps were within 0.1 eV of VASP's. Its effect on the slabs is untested.", "warnings": ["The 4f electrons of Nd are held in the core, as for a trivalent atom, by pslibrary's PAW files with an added f projector that was set by agreement with VASP.", "In real NdS₂, 4f levels can lie inside this gap, which may then be narrower, and neither code has them.", "Nothing tests how far the two crystals would react in time, or whether this interface could be grown. Other faces, endings or oxygen contents can give very different values."], "caution": "Some of these results are doubtful; see the notes after them.", "substrate": {"formula": "NdS2", "space_group": "P2_1/c", "lattice_lengths_A": [8.099, 4.035, 8.038], "face": "(100)", "cells_in_the_ending": 1, "outer_planes_before_relaxing": "S₂, Nd₂ at 0.7 Å, S₄ at 3.0 Å", "on_the_relaxed_bare_face": "each element's outermost atom lies at a depth of 0.0 Å for S and 0.8 Å for Nd", "hse06_gap_eV": 1.02, "r2scan_rvv10_gap_without_spin_orbit_coupling_eV": 0.57, "spin_orbit_coupling_included": true, "bare_ionisation_energy_eV": 6.01, "bare_electron_affinity_eV": 4.99}, "film": {"formula": "SiGe", "space_group": "F-43m", "lattice_lengths_A": [5.53, 5.53, 5.53], "face": "(110)", "cells_in_the_ending": 1, "outer_planes_before_relaxing": "SiGe, SiGe at 2.0 Å", "on_the_relaxed_bare_face": "each element's outermost atom lies at a depth of 0.0 Å for Ge and 0.7 Å for Si", "note": "The lattice lengths are the unstrained crystal's, and the bare levels the strained film's.", "hse06_gap_eV": 1.01, "r2scan_rvv10_gap_without_spin_orbit_coupling_eV": 0.72, "spin_orbit_coupling_included": true, "bare_ionisation_energy_eV": 5.12, "bare_electron_affinity_eV": 4.11}, "fit": "3 cells of SiGe(110) on 2 of NdS₂(100), with [1-10] along [010], in 64.9 Å² and 150 atoms; the film is strained by +3.2% and −3.1% in the plane and +0.5% along its normal", "values": {"valence_offset_eV": 0.93, "conduction_offset_eV": 0.92, "work_of_separation_J_per_m2": 1.01, "shortest_distance_across_A": 2.28, "interface_dipole_eV": 0.04, "alignment": "staggered (type II), with the lower conduction edge in NdS₂ and the higher valence edge in SiGe"}, "standard_errors": {"valence_offset_eV": 0.2, "conduction_offset_eV": 0.2, "interface_dipole_eV": 0.2}, "definitions": {"valence_offset_eV": "The film's valence edge less the substrate's.", "conduction_offset_eV": "The film's conduction edge less the substrate's.", "work_of_separation_J_per_m2": "The energy to part the interface into two relaxed slabs, with the film still strained.", "shortest_distance_across_A": "The shortest distance between an atom of the substrate and one of the film.", "interface_dipole_eV": "How far joining raises the film's levels against the substrate's, from where a common vacuum level puts them.", "standard_errors": "Rough allowances for tied endings, a field in a slab, charge in r²SCAN's bands or a semimetal's gap on the k-mesh. They aren't statistical, and leave out the method's own error."}, "search": ["the learned potential PET-MAD, with D3's dispersion, relaxed 32 placings, and has a work of separation of 1.02 J/m² for this one", "NdS₂ ends, before relaxing and in one cell of its face, in S₂, Nd₂ at 0.7 Å, S₄ at 3.0 Å", "SiGe ends, before relaxing and in one cell of its face, in SiGe, SiGe at 2.0 Å", "the far face of SiGe, away from the interface, is capped with hydrogen, which the count of atoms includes", "the potential has no spin, and was given La in place of Nd"], "other_endings": [], "bonding": "shortest distance across 2.28 Å (Si–S, the film's atom first); contacts within 1.17 times their covalent radii and 0.7 Å of both atoms' shortest: Si–S 4.6 per nm² at 2.28–2.30 Å, Ge–Nd 4.6 per nm² at 2.97–3.10 Å", "structure": {"cell_A": [[4.035, 0.0, 0.0], [0.0, 16.076, 0.0], [0.0, 0.0, 61.44]], "symbols": "S S Nd Nd S S S S Nd Nd S S S S Nd Nd S S S S Nd Nd S S S S Nd Nd S S S S Nd Nd S S S S Nd Nd S S S S Nd Nd S S S S Nd Nd S S S S Nd Nd S S S S Nd Nd S S S S Nd Nd S S Ge Si Ge Si Ge Si Ge Si Ge Si Ge Si Ge Si Ge Si Ge Si Ge Si Ge Si Ge Si H H Ge Si Ge Si Ge Si Ge Si Ge Si Ge Si Ge Si Ge Si Ge Si Ge Si Ge Si Ge Si H H Ge Si Ge Si Ge Si Ge Si Ge Si Ge Si Ge Si Ge Si Ge Si Ge Si Ge Si Ge Si H H", "substrate_atoms": 72, "positions_from_the_learned_potential_A": [[1.08, 1.01, 6.96], [0.94, 5.04, 6.96], [3.2, 2.97, 7.8], [2.85, 6.99, 7.8], [1.4, 3.16, 10.04], [0.62, 7.18, 10.04], [2.64, 4.87, 10.08], [3.41, 0.85, 10.08], [0.85, 5.05, 12.35], [1.17, 1.04, 12.35], [2.98, 7.02, 13.09], [3.07, 3.01, 13.09], [1.05, 1.0, 15.24], [0.96, 5.02, 15.24], [3.18, 2.97, 15.98], [2.87, 6.99, 15.98], [1.39, 3.15, 18.19], [0.63, 7.17, 18.19], [2.64, 4.88, 18.24], [3.41, 0.86, 18.24], [0.85, 5.06, 20.45], [1.17, 1.04, 20.45], [2.98, 7.03, 21.19], [3.07, 3.01, 21.19], [1.05, 1.01, 23.34], [0.96, 5.02, 23.34], [3.18, 2.98, 24.08], [2.87, 6.99, 24.08], [1.44, 3.17, 26.49], [0.59, 7.19, 26.36], [2.68, 4.9, 26.49], [3.41, 0.87, 26.56], [0.85, 5.22, 28.65], [1.25, 1.02, 28.68], [3.01, 7.38, 29.41], [3.04, 3.19, 29.66], [1.08, 9.05, 6.96], [0.94, 13.07, 6.96], [3.2, 11.01, 7.8], [2.85, 15.03, 7.8], [1.4, 11.2, 10.04], [0.62, 15.22, 10.04], [2.64, 12.91, 10.08], [3.41, 8.89, 10.08], [0.85, 13.09, 12.35], [1.17, 9.07, 12.35], [2.98, 15.06, 13.09], [3.07, 11.04, 13.09], [1.05, 9.04, 15.24], [0.96, 13.06, 15.24], [3.18, 11.01, 15.98], [2.87, 15.03, 15.98], [1.39, 11.19, 18.19], [0.63, 15.21, 18.19], [2.64, 12.91, 18.24], [3.41, 8.9, 18.24], [0.85, 13.09, 20.45], [1.17, 9.08, 20.45], [2.98, 15.06, 21.19], [3.07, 11.05, 21.19], [1.05, 9.04, 23.34], [0.96, 13.06, 23.34], [3.18, 11.01, 24.08], [2.87, 15.03, 24.08], [1.36, 11.23, 26.26], [0.61, 15.21, 26.48], [2.63, 12.95, 26.36], [3.35, 8.91, 26.3], [0.84, 12.99, 28.58], [1.11, 9.24, 28.44], [2.95, 14.82, 29.81], [3.05, 11.01, 29.29], [2.99, 9.3, 53.25], [0.97, 10.59, 53.26], [0.97, 11.95, 51.3], [2.99, 7.92, 51.31], [2.99, 9.27, 49.34], [0.97, 10.59, 49.34], [0.97, 11.95, 47.37], [2.99, 7.91, 47.38], [2.99, 9.27, 45.41], [0.97, 10.59, 45.41], [0.97, 6.59, 43.44], [2.99, 7.91, 43.44], [2.99, 9.27, 41.48], [0.97, 10.59, 41.48], [0.97, 11.95, 39.51], [2.99, 7.91, 39.51], [2.99, 9.27, 37.55], [0.97, 10.59, 37.55], [0.97, 11.89, 35.51], [2.99, 8.01, 35.47], [2.98, 9.26, 33.33], [0.96, 10.66, 33.39], [0.95, 12.23, 31.57], [2.99, 7.39, 31.68], [3.0, 8.37, 54.48], [0.97, 11.5, 54.45], [2.99, 3.94, 53.25], [0.97, 5.23, 53.26], [0.97, 6.59, 51.3], [2.99, 2.56, 51.31], [2.99, 3.91, 49.34], [0.97, 5.23, 49.34], [0.97, 6.59, 47.37], [2.99, 2.55, 47.38], [2.99, 3.91, 45.41], [0.97, 5.23, 45.41], [0.97, 1.23, 43.44], [2.99, 2.55, 43.44], [2.99, 3.91, 41.48], [0.97, 5.23, 41.48], [0.97, 6.59, 39.51], [2.99, 2.55, 39.51], [2.99, 3.91, 37.55], [0.97, 5.23, 37.55], [0.97, 6.66, 35.62], [2.99, 2.53, 35.63], [2.99, 3.89, 33.71], [0.98, 5.15, 33.8], [0.97, 6.1, 31.7], [3.0, 2.45, 31.78], [3.0, 3.01, 54.48], [0.97, 6.14, 54.45], [2.99, 14.65, 53.25], [0.97, 15.95, 53.26], [0.97, 1.24, 51.3], [2.99, 13.28, 51.31], [2.99, 14.63, 49.34], [0.97, 15.95, 49.34], [0.97, 1.23, 47.37], [2.99, 13.27, 47.38], [2.99, 14.63, 45.41], [0.97, 15.95, 45.41], [0.97, 11.95, 43.44], [2.99, 13.27, 43.44], [2.99, 14.63, 41.48], [0.97, 15.95, 41.48], [0.97, 1.23, 39.51], [2.99, 13.27, 39.51], [2.99, 14.63, 37.55], [0.97, 15.95, 37.55], [0.97, 1.26, 35.66], [2.99, 13.24, 35.56], [3.0, 14.76, 33.73], [0.98, 16.03, 33.71], [0.97, 1.15, 31.71], [2.97, 13.57, 31.7], [3.0, 13.73, 54.48], [0.97, 0.78, 54.45]], "relaxed_positions_A": [[1.08, 1.01, 6.96], [0.94, 5.04, 6.96], [3.2, 2.97, 7.8], [2.85, 6.99, 7.8], [1.4, 3.16, 10.04], [0.62, 7.18, 10.04], [2.64, 4.87, 10.08], [3.41, 0.85, 10.08], [0.85, 5.05, 12.35], [1.17, 1.04, 12.35], [2.98, 7.02, 13.09], [3.07, 3.01, 13.09], [1.05, 1.0, 15.24], [0.96, 5.02, 15.24], [3.18, 2.97, 15.98], [2.87, 6.99, 15.98], [1.39, 3.15, 18.19], [0.63, 7.17, 18.19], [2.64, 4.88, 18.24], [3.41, 0.86, 18.24], [0.85, 5.06, 20.45], [1.17, 1.04, 20.45], [2.98, 7.03, 21.19], [3.07, 3.01, 21.19], [1.05, 1.01, 23.34], [0.96, 5.02, 23.34], [3.18, 2.98, 24.08], [2.87, 6.99, 24.08], [1.43, 3.16, 26.46], [0.6, 7.17, 26.32], [2.67, 4.9, 26.47], [3.4, 0.85, 26.53], [0.83, 5.21, 28.64], [1.26, 0.99, 28.63], [3.02, 7.4, 29.33], [3.01, 3.2, 29.56], [1.08, 9.05, 6.96], [0.94, 13.07, 6.96], [3.2, 11.01, 7.8], [2.85, 15.03, 7.8], [1.4, 11.2, 10.04], [0.62, 15.22, 10.04], [2.64, 12.91, 10.08], [3.41, 8.89, 10.08], [0.85, 13.09, 12.35], [1.17, 9.07, 12.35], [2.98, 15.06, 13.09], [3.07, 11.04, 13.09], [1.05, 9.04, 15.24], [0.96, 13.06, 15.24], [3.18, 11.01, 15.98], [2.87, 15.03, 15.98], [1.39, 11.19, 18.19], [0.63, 15.21, 18.19], [2.64, 12.91, 18.24], [3.41, 8.9, 18.24], [0.85, 13.09, 20.45], [1.17, 9.08, 20.45], [2.98, 15.06, 21.19], [3.07, 11.05, 21.19], [1.05, 9.04, 23.34], [0.96, 13.06, 23.34], [3.18, 11.01, 24.08], [2.87, 15.03, 24.08], [1.37, 11.21, 26.22], [0.6, 15.18, 26.44], [2.65, 12.93, 26.33], [3.34, 8.9, 26.27], [0.84, 12.94, 28.53], [1.11, 9.23, 28.36], [2.95, 14.8, 29.66], [3.04, 10.98, 29.21], [3.0, 9.33, 53.17], [0.98, 10.63, 53.18], [0.98, 11.99, 51.23], [2.99, 7.95, 51.23], [2.99, 9.31, 49.26], [0.98, 10.63, 49.26], [0.97, 11.99, 47.3], [2.99, 7.95, 47.3], [2.99, 9.31, 45.33], [0.97, 10.63, 45.33], [0.97, 6.63, 43.37], [2.99, 7.95, 43.37], [2.99, 9.31, 41.4], [0.97, 10.63, 41.4], [0.97, 11.99, 39.44], [2.99, 7.95, 39.44], [2.99, 9.31, 37.47], [0.97, 10.63, 37.47], [0.97, 11.92, 35.44], [2.99, 8.03, 35.41], [2.98, 9.3, 33.26], [0.96, 10.69, 33.33], [0.96, 12.27, 31.52], [2.98, 7.43, 31.63], [3.0, 8.41, 54.4], [0.98, 11.54, 54.37], [3.0, 3.97, 53.17], [0.98, 5.27, 53.18], [0.98, 6.63, 51.23], [2.99, 2.6, 51.23], [2.99, 3.95, 49.26], [0.98, 5.27, 49.26], [0.97, 6.63, 47.3], [2.99, 2.59, 47.3], [2.99, 3.95, 45.33], [0.97, 5.27, 45.33], [0.97, 1.27, 43.37], [2.99, 2.59, 43.37], [2.99, 3.95, 41.4], [0.97, 5.27, 41.4], [0.97, 6.63, 39.44], [2.99, 2.59, 39.44], [2.99, 3.95, 37.47], [0.97, 5.27, 37.47], [0.97, 6.69, 35.53], [2.99, 2.55, 35.56], [2.99, 3.91, 33.64], [0.98, 5.18, 33.73], [0.97, 6.12, 31.6], [3.01, 2.48, 31.73], [3.0, 3.05, 54.4], [0.98, 6.18, 54.37], [3.0, 14.69, 53.17], [0.98, 15.99, 53.18], [0.98, 1.27, 51.23], [2.99, 13.31, 51.23], [2.99, 14.67, 49.26], [0.98, 15.99, 49.26], [0.97, 1.27, 47.3], [2.99, 13.31, 47.3], [2.99, 14.67, 45.33], [0.97, 15.99, 45.33], [0.97, 11.99, 43.37], [2.99, 13.31, 43.37], [2.99, 14.67, 41.4], [0.97, 15.99, 41.4], [0.97, 1.27, 39.44], [2.99, 13.31, 39.44], [2.99, 14.67, 37.47], [0.97, 15.99, 37.47], [0.98, 1.29, 35.58], [2.99, 13.27, 35.49], [3.0, 14.78, 33.65], [0.98, 16.06, 33.61], [0.98, 1.17, 31.59], [2.97, 13.59, 31.6], [3.0, 13.77, 54.4], [0.98, 0.82, 54.37]], "largest_force_eV_per_A": 0.034}, "notes_on_the_results": {"warnings": ["Alone, the slab of SiGe has states deep in its gap, as a face that isn't fully reconstructed does. Its bare levels, the dipole and the work may therefore be far from a real surface's, and so may the line-up where the crystals hardly bond.", "In r²SCAN's narrower gaps the two crystals' bands overlap, so charge that passes between them may make the offsets too small."]}, "run_times": ["structure search with the learned potential PET-MAD and D3 (150 atoms): 239 s on 16 vCPUs (AMD EPYC).", "r²SCAN+rVV10 potentials and edges of a bulk crystal in our DFT code, 2 runs (2 to 12 atoms): 3 to 9 s each on 16 vCPUs (AMD EPYC).", "HSE06 band edges of a bulk crystal in our DFT code (12 atoms): 29 s on 16 vCPUs (AMD EPYC).", "HSE06 band edges of a bulk crystal in our DFT code (2 atoms): 4 s on 16 vCPUs (AMD EPYC).", "r²SCAN+rVV10 relaxation of a slab in our DFT code, 3 runs (72 to 150 atoms): 167 to 819 s each on 16 vCPUs (Intel Xeon).", "r²SCAN+rVV10 single point of a slab in our DFT code, 3 runs (72 to 150 atoms): 60 to 408 s each on 16 vCPUs (Intel Xeon)."]}